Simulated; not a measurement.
{"property": "migration barrier of a dopant or an impurity", "host": "Ge", "host_structure": "diamond-cubic", "guest": "Al", "defect": "Al on a site of Ge, paired with a vacancy of Ge", "charges_tried": [1, 0, -1, -2], "method": "r²SCAN, with plane waves and PAW, in a periodic supercell.", "migration_barrier_eV": null, "no_result": "At none of the charges that were tried did a first look give a lowest form whose carriers stayed on the defect. That was in r²SCAN, whose gap here is 0.35 eV, and in a supercell of 64 sites, so it needn't be so in the real crystal.", "run_times": ["a first look at one charge, with several r²SCAN relaxations side by side, in the DFT code, 4 runs (63 atoms): 358 to 648 s each on 16 vCPUs (AMD EPYC)."]}